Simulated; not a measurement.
{"property": "energy of slip along a plane", "host": "IrAl", "host_structure": "B2", "slip": "slip by [0 0 1] on (1 1 0)", "series": ["The slip by [0 0 1] on (1 1 0) in B2 crystals", "Slip in B2 IrAl"], "definition": "It's the generalised stacking-fault energy: the excess over the perfect crystal, for each unit of area, as the crystal above a plane slips on that below. Its highest value is the unstable fault energy, and isn't a dislocation's Peierls barrier. On the straight path the atoms and the cell relax only along the normal. Its second half mirrors its first. On the free path they also relax sideways, at right angles to the vector. No atom relaxes along the vector, and the plane keeps its smallest cell, so a lower route may exist.", "method": "r²SCAN, with plane waves and PAW, in a leaning periodic cell of 20 atoms with no vacuum, and one slip plane in its 21 Å. The learned potential PET-MAD mapped 121 shifts, up to 1.1 Å to either side of the straight path. Its lowest route gave the free path's starts. The plane waves faded out smoothly about a cutoff of 570 eV, with Gaussian smearing of 0.2 eV, and energies are taken to zero width. It was relaxed on 11×8×2 (generalised) k-points, and its energy is on 19×13×2 (generalised). The DFT code's search for lower electronic states ran on each final structure, and included magnetic ones. PBEsol, RPBE and LDA repeated the highest points as single points on r²SCAN's structures, at 330, 330 and 330 eV. The structures were scaled by 0.999 for PBEsol, 1.013 for RPBE and 0.992 for LDA, which brings the pure host to that functional's own volume. There is no spin–orbit coupling, and no vibration or temperature. Neighbours are listed out to 3.16 Å, or to 1.22 times the nearest one's distance if that is more.", "known_errors": "The energy of slip hasn't been checked against measurements. Cells half as long again moved six curves' tops by 0.3% on average. A search on a wider grid, with about four times the points, found no lower unbroken path for any of 20 curves drawn at random.", "doubts": ["Some of these results are doubtful; see the notes after them."], "geometry_r2SCAN": {"vector_in_the_printed_cells_ang": [-2.994, 0.0, 0.0], "its_length_ang": 2.994, "gap_between_the_atomic_planes_ang": 2.117}, "straight_path": {"highest_energy_mJ_per_m2": {"r2SCAN": 1998, "PBEsol": 1861, "RPBE": 1620, "LDA": 1866}, "agreement": "The methods agree on the sign. They span 378, or 21% of their mean size.", "its_share_of_the_vector": 0.5, "steepest_slope_r2SCAN_GPa": 21.38, "curve_r2SCAN": {"share_of_the_vector": [0.1, 0.2, 0.3, 0.4, 0.5], "energy_mJ_per_m2": [258, 841, 1455, 1881, 1998], "restoring_stress_GPa": [15.75, 21.04, 18.09, 9.29, 0.0], "expansion_along_the_normal_ang": [0.04, 0.14, 0.25, 0.35, 0.47], "shortest_distance_across_the_plane_ang": ["Al–Ir 2.48", "Ir–Al 2.45", "Ir–Al 2.47", "Al–Ir 2.52", "Ir–Al 2.57"]}, "at_the_highest_point_r2SCAN": {"on_the_coarser_mesh_mJ_per_m2": 2027, "nearest_inequivalent_atoms": [{"element": "Ir", "height_ang": -1.5, "neighbours_ang": "2 Al at 2.501, 1 Al at 2.569, 4 Al at 2.602, 2 Ir at 2.947, 2 Ir at 2.994", "bader_charge_e": -2.4}, {"element": "Al", "height_ang": -1.28, "neighbours_ang": "1 Ir at 2.569, 4 Ir at 2.602, 2 Ir at 2.716, 2 Al at 2.994, 2 Al at 3.067", "bader_charge_e": 2.12}, {"element": "Al", "height_ang": 1.07, "neighbours_ang": "1 Ir at 2.569, 4 Ir at 2.602, 2 Ir at 2.716, 2 Al at 2.994, 2 Al at 3.067", "bader_charge_e": 2.12}, {"element": "Ir", "height_ang": 1.28, "neighbours_ang": "2 Al at 2.501, 1 Al at 2.569, 4 Al at 2.602, 2 Ir at 2.947, 2 Ir at 2.994", "bader_charge_e": -2.4}, {"element": "Al", "height_ang": 3.29, "neighbours_ang": "2 Ir at 2.501, 4 Ir at 2.593, 2 Ir at 2.628, 4 Al at 2.993, 2 Al at 3.067", "bader_charge_e": 2.33}, {"element": "Ir", "height_ang": 3.34, "neighbours_ang": "2 Al at 2.551, 4 Al at 2.593, 2 Al at 2.716, 2 Ir at 2.947, 4 Ir at 2.993", "bader_charge_e": -2.17}], "cell_ang": [[2.994, 0.0, 0.0], [0.0, 4.234, 0.0], [-1.497, 0.0, 21.642]], "atoms_ang": ["Ir 0.000 2.117 0.952", "Al 1.497 0.000 0.958", "Ir 0.000 0.000 3.061", "Al 1.497 2.117 3.077", "Ir 0.000 2.117 5.163", "Al 1.497 0.000 5.210", "Ir 0.000 0.000 7.275", "Al 1.497 2.117 7.322", "Ir 0.000 2.117 9.326", "Al 1.497 0.000 9.541", "Ir 1.497 0.000 12.111", "Al 0.000 2.117 11.896", "Ir 1.497 2.117 14.162", "Al 0.000 0.000 14.114", "Ir 1.497 0.000 16.274", "Al 0.000 2.117 16.227", "Ir 1.497 2.117 18.376", "Al 0.000 0.000 18.360", "Ir 1.497 0.000 20.485", "Al 0.000 2.117 20.479"]}}, "free_path": {"highest_energy_mJ_per_m2": {"r2SCAN": 854, "PBEsol": 778, "RPBE": 663, "LDA": 774}, "agreement": "The methods agree on the sign. They span 191, or 25% of their mean size.", "its_share_of_the_vector": 0.27, "curve_r2SCAN": {"share_of_the_vector": [0.1, 0.2, 0.27, 0.3, 0.4, 0.5, 0.6, 0.7, 0.8, 0.9], "energy_mJ_per_m2": [258, 770, 854, 836, 671, 568, 671, 836, 770, 258], "restoring_stress_GPa": [15.75, 9.16, -0.2, -3.03, -5.84, 0.0, 5.84, 3.03, -9.16, -15.75], "expansion_along_the_normal_ang": [0.04, 0.22, 0.25, 0.25, 0.22, 0.19, 0.22, 0.25, 0.22, 0.04], "move_to_the_side_ang": [0.0, 0.78, 1.06, 1.14, 1.32, 1.38, 1.32, 1.14, 0.78, 0.0], "shortest_distance_across_the_plane_ang": ["Ir–Al 2.48", "Al–Ir 2.54", "Ir–Al 2.57", "Al–Ir 2.58", "Al–Ir 2.57", "Al–Ir 2.56", "Al–Ir 2.57", "Al–Ir 2.58", "Al–Ir 2.54", "Ir–Al 2.48"]}, "at_the_highest_point_r2SCAN": {"on_the_coarser_mesh_mJ_per_m2": 878, "nearest_inequivalent_atoms": [{"element": "Ir", "height_ang": -1.27, "neighbours_ang": "2 Al at 2.533, 1 Al at 2.572, 2 Al at 2.592, 2 Al at 2.597, 1 Ir at 2.891, 1 Ir at 2.921, 2 Ir at 2.994, 1 Ir at 3.069", "bader_charge_e": -2.38}, {"element": "Al", "height_ang": -1.17, "neighbours_ang": "1 Ir at 2.572, 2 Ir at 2.592, 2 Ir at 2.597, 2 Ir at 2.678, 1 Al at 2.718, 1 Al at 2.945, 2 Al at 2.994, 1 Al at 3.081", "bader_charge_e": 2.21}, {"element": "Al", "height_ang": 1.07, "neighbours_ang": "1 Ir at 2.572, 2 Ir at 2.592, 2 Ir at 2.597, 2 Ir at 2.679, 1 Al at 2.718, 1 Al at 2.945, 2 Al at 2.994, 1 Al at 3.081", "bader_charge_e": 2.21}, {"element": "Ir", "height_ang": 1.17, "neighbours_ang": "2 Al at 2.533, 1 Al at 2.572, 2 Al at 2.592, 2 Al at 2.597, 1 Ir at 2.891, 1 Ir at 2.921, 2 Ir at 2.994, 1 Ir at 3.069", "bader_charge_e": -2.38}, {"element": "Al", "height_ang": 3.21, "neighbours_ang": "2 Ir at 2.533, 2 Ir at 2.590, 2 Ir at 2.597, 2 Ir at 2.643, 1 Al at 2.945, 3 Al at 2.995, 1 Al at 3.023, 1 Al at 3.081", "bader_charge_e": 2.32}, {"element": "Ir", "height_ang": 3.29, "neighbours_ang": "2 Al at 2.550, 2 Al at 2.590, 2 Al at 2.597, 2 Al at 2.679, 1 Ir at 2.921, 1 Ir at 2.972, 3 Ir at 2.994, 1 Ir at 3.069", "bader_charge_e": -2.27}], "cell_ang": [[2.994, 0.0, 0.0], [0.0, 4.234, 0.0], [-0.808, -1.063, 21.422]], "atoms_ang": ["Ir 0.000 2.130 0.962", "Al 1.497 0.013 0.967", "Ir 0.000 0.011 3.069", "Al 1.497 2.127 3.091", "Ir 0.000 2.122 5.176", "Al 1.497 0.002 5.214", "Ir 0.000 -0.011 7.278", "Al 1.497 2.101 7.354", "Ir 0.000 2.001 9.395", "Al 1.497 -0.113 9.497", "Ir 2.185 3.315 11.840", "Al 0.689 1.195 11.739", "Ir 2.185 1.094 13.958", "Al 0.689 3.215 13.882", "Ir 2.185 3.195 16.060", "Al 0.689 1.080 16.022", "Ir 2.185 1.071 18.167", "Al 0.689 3.190 18.145", "Ir 2.185 3.186 20.274", "Al 0.689 1.069 20.268"]}}, "perfect_crystal_r2SCAN": {"space_group": "Pm-3m (221)", "unstrained_cell_to_which_the_indices_refer": {"a_ang": 2.994, "b_ang": 2.994, "c_ang": 2.994, "alpha": 90.0, "beta": 90.0, "gamma": 90.0}, "bulk_modulus_at_fixed_shape_and_sites_GPa": 250, "atoms": [{"element": "Ir", "neighbours_ang": "8 Al at 2.593, 6 Ir at 2.994", "bader_charge_e": -2.33}, {"element": "Al", "neighbours_ang": "8 Ir at 2.593, 6 Al at 2.994", "bader_charge_e": 2.33}]}, "notes_on_the_results": {"doubts": ["The free path has a cusp or a jump between two of its points, so its true top may lie between them."]}, "run_times": ["r²SCAN relaxation of the perfect crystal, in the DFT code (2 atoms): 17 s on 8 vCPUs (AMD EPYC).", "a search of paths of slip on the learned potential PET-MAD (12 atoms): 19 s on 16 vCPUs (Intel Xeon).", "r²SCAN single points of the perfect crystal, in the DFT code (20 atoms): 86 s on 8 vCPUs (AMD EPYC).", "r²SCAN relaxations and single points along a slip, in the DFT code, 4 runs (20 atoms): 217 to 1,932 s each on 16 vCPUs (AMD EPYC).", "PBEsol search for the perfect crystal's volume, in the DFT code (2 atoms): 5 s on 8 vCPUs (AMD EPYC).", "PBEsol single points on r²SCAN's structures, in the DFT code (20 atoms): 77 s on 16 vCPUs (AMD EPYC).", "RPBE search for the perfect crystal's volume, in the DFT code (2 atoms): 6 s on 8 vCPUs (AMD EPYC).", "RPBE single points on r²SCAN's structures, in the DFT code (20 atoms): 84 s on 16 vCPUs (AMD EPYC).", "LDA search for the perfect crystal's volume, in the DFT code (2 atoms): 5 s on 8 vCPUs (AMD EPYC).", "LDA single points on r²SCAN's structures, in the DFT code (20 atoms): 88 s on 16 vCPUs (AMD EPYC)."]}